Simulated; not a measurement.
{"subject": "The ideal tensile strength of the Σ9 (221)[1-10] symmetric tilt boundary of Au (fcc), with Bi in place of Au", "series": ["Tensile strength of the Σ9 (221)[1-10] symmetric tilt boundary of Au (fcc) with guests, at 2.0 atoms per nm²", "Tensile strength of grain boundaries of Au (fcc) with Bi"], "method": "Plane-wave PAW DFT in VASP 6.6.1 (our patched build, which its runs name), at 0 K, without vibrations or spin–orbit coupling. A periodic bicrystal is stretched along its boundaries' normal, with its width held at the bulk's and no shear strain, and its atoms are relaxed at each step. The strength is the highest normal stress on that path. r²SCAN, PBEsol and RPBE each have a path of their own, on their own lattice and with their own random shaking. The cell is too small for a crack or a dislocation to start locally, so this is an ideal strength, far above a real one. The cell has 76 sites, is 5.8 Å across at its narrowest, and has two equivalent boundaries about 13 Å apart. Their starting form was proposed by a search on potentials, relaxed by DFT in our DFT code, and scaled to VASP's lattice. Strains count from that clean cell's height. Each boundary has one Bi atom for every 0.51 nm², started at the site that was lowest for it in a wider cell, though another may be lower at this coverage. Whether so much would gather there isn't tested. A large guest's path starts compressed, and that of a small one on a site may start stretched. The clean boundary is pulled in the same cell, which may be wider than its smallest repeat, and so weaker. The steps are of 3% strain, until the stress has fallen by a fifth, or for three steps after its highest. A bicrystal goes on past such a fall while it has slid more than it has opened, and for up to six steps after its highest while its stress is rising again. Two more, of 1.5% and 0.75%, then start from the highest point so far, and from any earlier peak that it fell a fifth from. In a bicrystal they also start wherever a steep rise broke off, if it could have passed the highest stress by a tenth within them. Each step's start is shaken by 0.02 Å, and relaxed without symmetry, by an optimiser of ours, to 0.008 eV/Å, or until its stress is 30% under the highest. So a stress that is marked as not fully relaxed shows only where we stopped, and might have fallen to nothing. No test for saddles follows, and the highest point usually lies slightly past an instability. The datasets are Au and Bi_d, the cutoff is 450 eV, and the Gaussian smearing is 0.15 eV. The bicrystal's mesh is 5×3×1. Stresses are corrected for the basis's own (Pulay) stress, which was found from the bulk's energies, and is +0.0 GPa in r²SCAN. The k-points that are listed for the lattice's runs are counted before the crystal's symmetry reduced them. The paths have no spin.", "known_errors": "In our tests, other shaking and a finer k-mesh changed 15 strengths of six boundaries by a median 2%, but one by over 10% (Cu with Bi), and moved Cu's stresses before the peak by up to 9% of its strength, and Al's by about 5%. Merely rerunning an Ir boundary that rearranges changed its strength by up to 12%. Doubling the cell's narrow side lowered the strength of Mo's Σ5 (310) by 11%, and made the Σ3 (111) of Mo and W give way sooner too, but didn't change that of NiAl's Σ5 (310). A second code, our DFT code, with the unstretched cell's height and shear relaxed, gave seven r²SCAN strengths from 5% lower to 0.5% higher. ", "lab_check": "This sort passed its lab check, of the sign of a guest's effect in metals, but with no margin. By the median of two or three boundaries, r²SCAN had the right sign for 36 of 37 pairs of guest and metal that mechanical tests find embrittled, and for 4 of 6 that they find strengthened. Three of those six changes are within 2% of zero, and it wrongly has Th weaken Ir by about 30%. Two more pairs had too few values. Most of the measurements are loose, and the strengths' sizes are unchecked.", "doubts": ["Some of these results are doubtful; see the notes after them."], "the_clean_boundary": {"strain_percent_and_stress_GPa": {"r²SCAN": [[0.0], [3.0], [6.0], [9.0, 8.1], [9.75, 8.3], [10.5, 6.5], [12.0], [15.0, 7.3], [18.0, 7.3]], "PBEsol": [[0.0], [3.0], [6.0], [9.0, 10.5], [12.0, 11.9], [15.0, 13.2], [16.5, 13.8], [17.25, 14.0], [18.0, 9.1, "not fully relaxed"]], "RPBE": [[0.0], [3.0], [6.0], [9.0, 5.7], [9.75, 3.9, "not fully relaxed"], [10.5, 4.0, "not fully relaxed"], [12.0, 4.0], [15.0, 3.8, "not fully relaxed"], [18.0, 3.4, "not fully relaxed"]]}, "strength_GPa": {"r²SCAN": 8.3, "PBEsol": 14.0, "RPBE": 5.7}, "r²SCAN_at_the_highest_stress": {"mean_sideways_stress_GPa": 9.3, "shear_stress_on_the_plane_GPa": 0.0}, "r²SCAN_structures": {"most_stretched_bond": {"atoms": "Au–Au", "length_A": {"at_0_percent": 3.01, "at_the_highest_stress": 3.71}, "its_nearer_atom_from_a_boundary_A": 1.8}, "roomiest_hole": {"at_0_percent": {"radius_to_the_nearest_nucleus_A": 2.2, "that_atom's_first_distance_from_a_boundary_A": 1}, "at_the_highest_stress": {"radius_to_the_nearest_nucleus_A": 2.4, "that_atom's_first_distance_from_a_boundary_A": 1}, "at_18_percent": {"radius_to_the_nearest_nucleus_A": 2.7, "that_atom's_first_distance_from_a_boundary_A": 1}}, "largest_sideways_slip_between_neighbours_A": {"at_the_highest_stress": 0.3, "at_18_percent": 1.7}}}, "the_boundary_with_Bi": {"strain_percent_and_stress_GPa": {"r²SCAN": [[0.0, -1.5], [3.0, 2.8], [6.0, 5.7], [9.0, 5.4], [12.0, 6.5], [15.0, 6.5, "not fully relaxed"], [18.0, 6.2], [21.0, 7.3], [21.75, 6.8], [22.5, 7.2], [24.0, 6.1], [27.0, 5.0, "not fully relaxed"]], "PBEsol": [[0.0, -1.7], [3.0, 3.5], [6.0, 7.2], [9.0, 9.4], [9.75, 9.7], [10.5, 8.8], [12.0, 9.4], [12.75, 9.7], [13.5, 6.6, "not fully relaxed"], [15.0, 6.5, "not fully relaxed"], [18.0, 6.3, "not fully relaxed"], [21.0, 5.4, "not fully relaxed"]], "RPBE": [[0.0, -1.3], [3.0, 2.1], [6.0, 4.3], [6.75, 3.1], [7.5, 3.1], [9.0, 3.7], [12.0], [12.75, 4.6], [13.5, 3.3, "not fully relaxed"], [15.0, 2.7, "not fully relaxed"]]}, "last_stress_before_it_first_gave_way_GPa": {"r²SCAN": 5.7, "RPBE": 4.3}, "strength_GPa": {"r²SCAN": 7.3, "PBEsol": 9.7, "RPBE": 4.6}, "r²SCAN_at_the_highest_stress": {"mean_sideways_stress_GPa": 8.3, "shear_stress_on_the_plane_GPa": 0.7}, "r²SCAN_structures": {"most_stretched_bond": {"atoms": "Au–Au", "length_A": {"at_0_percent": 2.84, "at_the_highest_stress": 6.8}, "its_nearer_atom_from_a_boundary_A": 5.4}, "roomiest_hole": {"at_0_percent": {"radius_to_the_nearest_nucleus_A": 2.3, "that_atom's_first_distance_from_a_boundary_A": 1}, "at_the_highest_stress": {"radius_to_the_nearest_nucleus_A": 2.9, "that_atom's_first_distance_from_a_boundary_A": 5}, "at_27_percent_not_fully_relaxed": {"radius_to_the_nearest_nucleus_A": 3.5, "that_atom's_first_distance_from_a_boundary_A": 1}}, "largest_sideways_slip_between_neighbours_A": {"at_the_highest_stress": 2.8, "at_27_percent_not_fully_relaxed": 3.0}}}, "result": {"strength_GPa": {"r²SCAN": 7.3, "PBEsol": 9.7, "RPBE": 4.6}, "change_from_the_clean_boundary_percent": {"r²SCAN": -12.0, "PBEsol": -30.7, "RPBE": -19.0}, "agreement": "The methods span 53% of the highest strength. In r²SCAN, PBEsol and RPBE it's weaker than the clean boundary. In r²SCAN and RPBE a boundary rearranged before its highest stress, so that comparison is less sure."}, "structure": {"about": "The bicrystal at its highest stress, relaxed in r²SCAN, in Cartesian Å. Its boundaries began near 0.5 and 0.0 of its height.", "cell": [[5.836, 0.0, 0.0], [2.918, 8.755, 0.0], [0.0, 0.0, 32.463]], "atoms": ["Au 2.06 0.93 0.23", "Au 6.34 4.90 2.92", "Au 7.99 6.75 1.16", "Au 0.67 0.10 2.65", "Au 2.11 2.58 3.37", "Au 6.49 4.92 5.80", "Au 7.95 6.90 4.34", "Au 0.64 0.33 5.63", "Au 2.10 2.60 6.64", "Au 7.94 4.88 8.34", "Au 2.12 0.11 8.14", "Au 6.50 2.44 12.10", "Au 2.11 4.82 11.24", "Au 6.49 6.89 9.77", "Au 2.13 0.25 11.01", "Au 6.53 4.67 13.83", "Au 2.17 6.76 15.23", "Au 2.18 4.13 16.34", "Au 6.53 8.34 17.18", "Au 2.18 4.39 19.19", "Au 0.72 2.22 18.08", "Au 8.00 8.93 19.65", "Au 6.56 6.35 20.57", "Au 2.17 4.02 22.10", "Au 0.72 1.57 21.93", "Au 8.03 7.90 22.49", "Au 6.55 5.72 23.91", "Au 2.19 2.35 24.47", "Au 6.58 8.44 24.98", "Au 2.18 6.14 26.38", "Au 6.57 3.59 26.78", "Au 2.20 1.09 27.08", "Au 6.57 7.59 28.40", "Au 2.19 4.82 29.04", "Au 6.58 2.96 30.83", "Au 2.21 0.75 29.88", "Au 6.57 5.73 31.36", "Au 5.05 0.85 0.26", "Au 5.12 6.91 1.05", "Au 3.58 0.16 2.65", "Au 5.04 2.43 3.62", "Au 3.56 4.96 5.84", "Au 5.01 6.96 4.44", "Au 3.57 0.38 5.61", "Au 5.03 2.61 6.64", "Au 5.04 4.88 8.34", "Au 5.03 0.12 8.16", "Au 3.58 2.49 12.01", "Au 5.05 4.82 11.25", "Au 3.58 6.89 9.79", "Au 5.02 0.25 11.04", "Au 3.61 4.66 13.84", "Au 5.04 6.76 15.22", "Au 3.60 8.57 13.45", "Au 5.10 4.13 16.34", "Au 3.61 8.27 17.23", "Au 5.10 4.39 19.20", "Au 3.64 2.24 18.07", "Au 5.09 8.93 19.65", "Au 3.64 6.35 20.57", "Au 5.09 4.02 22.10", "Au 3.64 1.57 21.89", "Au 5.11 7.90 22.49", "Au 3.63 5.71 23.92", "Au 5.10 2.33 24.47", "Au 3.67 8.44 24.97", "Au 5.09 6.14 26.38", "Au 3.66 3.60 26.78", "Au 5.14 1.08 27.09", "Au 3.65 7.45 28.56", "Au 5.13 4.83 29.05", "Au 3.67 2.87 31.24", "Au 5.11 0.74 29.90", "Au 3.64 5.81 31.28", "Bi 6.53 9.10 14.26", "Bi 3.76 4.20 1.48"]}, "notes_on_the_results": {"doubts": ["At its highest point in r²SCAN the fixed cell also bears a shear stress, of up to 9% of its strength, so grains that were free to slide might give another value.", "In r²SCAN, the boundary with Bi has a step that didn't converge, so its highest stress is less sure.", "In r²SCAN and RPBE, the boundary with Bi gave way in part before its highest stress, so that is a rearranged structure's, and may depend much on the steps and the shaking."]}, "run_times": ["r²SCAN stresses of the perfect crystal, for its lattice, in VASP (1 atoms): 105 s on 16 vCPUs (AMD EPYC).", "PBEsol stresses of the perfect crystal, for its lattice, in VASP (1 atoms): 40 s on 16 vCPUs (AMD EPYC).", "RPBE stresses of the perfect crystal, for its lattice, in VASP (1 atoms): 52 s on 16 vCPUs (AMD EPYC).", "r²SCAN relaxation in VASP, 21 runs (76 atoms): 2,146 to 19,448 s each on 32 vCPUs (AMD EPYC).", "PBEsol relaxation in VASP, 21 runs (76 atoms): 759 to 7,680 s each on 32 vCPUs (AMD EPYC, Intel Xeon).", "RPBE relaxation in VASP, 19 runs (76 atoms): 868 to 13,926 s each on 32 vCPUs (AMD EPYC, Intel Xeon)."]}